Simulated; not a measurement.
{"title": "Electromigration barriers: the Al adatom on ScAl(110)", "crystal": {"formula": "ScAl", "structure": "CsCl type", "space group": "Pm-3m (221)"}, "face": "A bare cut whose top atoms have shifted to the lowest form that was found within its own cell, 0.01 J/m² under the relaxed ideal cut in r²SCAN. The learned potentials PET-MAD and PET-OMat proposed such forms, and DFT relaxed their lowest few. Such a form can have a whole layer shifted, or two atoms exchanged. There was no search for a wider reconstruction or for segregation. It has Al and Sc outermost. The face was chosen before that search, among relaxed ideal cuts. Of the 5 densest lattice planes that were compared, this had the lowest r²SCAN surface energy, as the mean of a cut's two sides.", "method": "Plane-wave PAW DFT, in a periodic supercell at 0 K, from structures that a learned potential proposed.", "no_result": "The clean face's cell of 80 atoms has an unstable vibration in r²SCAN, of 2.3i THz, so at 0 K it would distort, and its defects' energies aren't given. That is with 0.25 eV of smearing and k-points up to 0.26 Å⁻¹ apart. A slight instability can be an error of those or of the functional, and warmth can steady a real one.", "run_times": ["r²SCAN relaxation of the crystal, and its stresses in each functional, in the DFT code (2 atoms): 22 s on 16 vCPUs (AMD EPYC).", "r²SCAN relaxation of the clean face in the DFT code (10 atoms): 6 s on 16 vCPUs (AMD EPYC).", "r²SCAN relaxation (80 atoms): 34 s on 16 vCPUs (Intel Xeon Platinum 8488C).", "r²SCAN single point, with a search for lower electronic states, in the DFT code (80 atoms): 1,834 s on 16 vCPUs (Intel Xeon).", "PBEsol single point, with a search for lower electronic states, in the DFT code (80 atoms): 166 s on 16 vCPUs (Intel Xeon).", "RPBE single point, with a search for lower electronic states, in the DFT code (80 atoms): 347 s on 16 vCPUs (Intel Xeon).", "r²SCAN vibrations in the DFT code (80 atoms): 497 s on 16 vCPUs (AMD EPYC).", "search for forms and paths on a learned potential (81 atoms): 676 s on 16 vCPUs (Intel Xeon).", "r²SCAN single points on proposed structures in the DFT code, 3 runs (81 atoms): 147 to 187 s each on 16 vCPUs (AMD EPYC, Intel Xeon)."]}